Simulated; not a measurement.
{"series": "Adsorption of HBr on anatase TiO₂(001)", "what_changes": "how the surface is ended", "about": "These values are gathered from the members' own records, and the series may have further members that aren't given here. A pair of members is compared in the methods that have both. The methods disagree on it if two put it in opposite orders, each by more than any stated margin, and it's otherwise too close to tell if one is within that margin. Signs are counted likewise. A percentage is null where the mean size is within the margin. Agreement between methods doesn't show that they're right.", "quantities": [{"quantity": "adsorption energy, in eV", "methods_and_checks": ["Plane-wave PAW DFT, with one adsorbate in a periodic slab's cell. A learned potential proposed the poses, r²SCAN+rVV10 relaxed the best, and the other functionals took its lowest structure, which they relaxed again on metals and left as it was elsewhere, so another form may be lower in them. Each value is for the lowest structure found in which the adsorbate stays whole, counted from the clean slab and the free adsorbate, and is negative for binding. A member that reacted in every start, or in effect in its lowest structure, is missing. Reactions weren't searched for and no barrier was calculated, so a member with no remark on a lower product may be only metastable too. Members can also differ in their cell, as each one's coverage shows, and unlike surfaces in their slab's thickness and in how fully they're ended."], "members": [{"member": "bare anatase TiO₂(001)", "note": "0.8 per nm²; Br bonded to the surface's Ti at 2.74 Å, with 1 Ti–O bond of the slab opened; counted from a metastable form of the clean slab; the search also met a lower product of a reaction, at -2.28 eV in r²SCAN+rVV10; its class is unchecked against measurements", "r²SCAN+rVV10": -0.52, "rev-vdW-DF2": -0.45, "RPBE-D3": -0.44, "HSE06-D3": -0.69, "ωB97M-V": -0.52}, {"member": "fluorinated anatase TiO₂(001), with 4.7 terminal F per nm²", "note": "0.8 per nm²; Br bonded to the surface's Ti at 2.71 Å, hydrogen-bonded; its class is unchecked against measurements", "r²SCAN+rVV10": -0.46, "rev-vdW-DF2": -0.3, "RPBE-D3": -0.13, "HSE06-D3": -0.3, "ωB97M-V": -0.31}, {"member": "hydroxylated anatase TiO₂(001), with 4.7 terminal OH per nm²", "note": "0.8 per nm²; hydrogen-bonded; the search also met a lower product of a reaction, at -0.62 eV in r²SCAN+rVV10; its class is unchecked against measurements", "r²SCAN+rVV10": -0.42, "rev-vdW-DF2": -0.4, "RPBE-D3": -0.43, "HSE06-D3": -0.46, "ωB97M-V": -0.32}], "agreement": {"margin": 0.05, "all methods": {"on_each_member's_sign": {"agree": 3, "disagree": 0}, "on_each_pair's_order": {"agree": 1, "disagree": 0, "too_close_to_tell": 2}}, "rev-vdW-DF2 against r²SCAN+rVV10": {"on_each_member's_sign": {"agree": 3, "disagree": 0}, "on_each_pair's_order": {"agree": 1, "disagree": 0, "too_close_to_tell": 2}, "mean_difference": 0.0833, "mean_absolute_difference_as_percent_of_the_mean_size": 17.9, "mean_absolute_difference_in_changes_between_members_as_percent_of_their_mean_size": 140.0}, "RPBE-D3 against r²SCAN+rVV10": {"on_each_member's_sign": {"agree": 3, "disagree": 0}, "on_each_pair's_order": {"agree": 1, "disagree": 0, "too_close_to_tell": 2}, "mean_difference": 0.133, "mean_absolute_difference_as_percent_of_the_mean_size": 30.0, "mean_absolute_difference_in_changes_between_members_as_percent_of_their_mean_size": 340.0}, "HSE06-D3 against r²SCAN+rVV10": {"on_each_member's_sign": {"agree": 3, "disagree": 0}, "on_each_pair's_order": {"agree": 2, "disagree": 0, "too_close_to_tell": 1}, "mean_difference": -0.0167, "mean_absolute_difference_as_percent_of_the_mean_size": 26.4, "mean_absolute_difference_in_changes_between_members_as_percent_of_their_mean_size": 330.0}, "ωB97M-V against r²SCAN+rVV10": {"on_each_member's_sign": {"agree": 3, "disagree": 0}, "on_each_pair's_order": {"agree": 2, "disagree": 0, "too_close_to_tell": 1}, "mean_difference": 0.0833, "mean_absolute_difference_as_percent_of_the_mean_size": 17.9, "mean_absolute_difference_in_changes_between_members_as_percent_of_their_mean_size": 150.0}}}]}